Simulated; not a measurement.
{"series": "Si at the grain boundaries of W (bcc)", "what_changes": "the boundary", "about": "These values are gathered from the members' own records, and the series may have further members that aren't given here. A pair of members is compared in the methods that have both. The methods disagree on it if two put it in opposite orders, each by more than any stated margin, and it's otherwise too close to tell if one is within that margin. Signs are counted likewise. A percentage is null where the mean size is within the margin. Agreement between methods doesn't show that they're right.", "quantities": [{"quantity": "segregation energy, in eV: the guest's lowest form at the boundary less its lowest in the bulk, so negative where it's bound", "methods_and_checks": ["r²SCAN relaxations, from a learned potential's search, with the other methods as single points on those structures, scaled to their own lattices. They're at 0 K, with one guest in a small periodic cell. In our tests on 14 cases in metals, twice the area moved the lowest segregation energy by 0.04 eV on average (6% of the mean size, and at most 0.20 eV), and the change in the work of separation by 0.05 eV on average (5% of the mean size, and at most 0.39 eV). Harder searches on other potentials found a form over 0.05 eV lower, in the bulk or at the boundary, in none of 40 random cases, and on the faces in 1 of 40. This sort missed its lab check, of segregation energies in metals. Differences between guests' enthalpies in one metal were off by 0.43 eV, or 139% of their measured size. The median of three of our higher-energy boundaries stood for a polycrystal. Ours is the lowest site's energy at 0 K, while a measurement is made hot, and averages over many sites."], "members": [{"member": "Σ3 (112)[1-10] symmetric tilt boundary", "r²SCAN": -0.41, "PBEsol": -0.34, "RPBE": -0.36}, {"member": "Σ3 (110) twist boundary", "r²SCAN": -0.35, "PBEsol": -0.27, "RPBE": -0.31}, {"member": "Σ5 (310)[001] symmetric tilt boundary", "r²SCAN": -1.14, "PBEsol": -0.95, "RPBE": -1.05}, {"member": "Σ13 (510)[001] symmetric tilt boundary", "r²SCAN": -2.09, "PBEsol": -1.79, "RPBE": -1.89}, {"member": "Σ7 (321)[-111] symmetric tilt boundary", "r²SCAN": -1.31, "PBEsol": -1.21, "RPBE": -1.19}, {"member": "Σ13 (431)[-111] symmetric tilt boundary", "r²SCAN": -1.21, "PBEsol": -1.08, "RPBE": -1.08}, {"member": "Σ11 (332)[1-10] symmetric tilt boundary", "r²SCAN": -1.36, "PBEsol": -1.09, "RPBE": -1.16}, {"member": "Σ3 (111)[1-10] symmetric tilt boundary", "r²SCAN": -1.65, "PBEsol": -1.4, "RPBE": -1.44}, {"member": "Σ11 (113)[1-10] symmetric tilt boundary", "r²SCAN": -1.91, "PBEsol": -1.71, "RPBE": -1.71}, {"member": "Σ9 (114)[1-10] symmetric tilt boundary", "r²SCAN": -1.72, "PBEsol": -1.56, "RPBE": -1.53}, {"member": "Σ19 (116)[1-10] symmetric tilt boundary", "r²SCAN": -2.26, "PBEsol": -2.07, "RPBE": -2.05}, {"member": "Σ17 (530)[001] symmetric tilt boundary", "r²SCAN": -1.32, "PBEsol": -1.03, "RPBE": -1.17}, {"member": "Σ5 (210)[001] symmetric tilt boundary", "note": "A form that counts at the boundary moves three or more of the host's atoms by over 0.6 Å in this narrow cell, so its energy may depend on the coverage. ", "r²SCAN": -2.3, "PBEsol": -2.06, "RPBE": -2.14}, {"member": "Σ9 (221)[1-10] symmetric tilt boundary", "r²SCAN": -2.1, "PBEsol": -1.96, "RPBE": -1.97}, {"member": "Σ5 (001) twist boundary", "r²SCAN": -1.63, "PBEsol": -1.41, "RPBE": -1.46}], "agreement": {"margin": 0.05, "all methods": {"on_each_member's_sign": {"agree": 15, "disagree": 0}, "on_each_pair's_order": {"agree": 95, "disagree": 0, "too_close_to_tell": 10}}, "PBEsol against r²SCAN": {"on_each_member's_sign": {"agree": 15, "disagree": 0}, "on_each_pair's_order": {"agree": 97, "disagree": 0, "too_close_to_tell": 8}, "mean_difference": 0.189, "mean_absolute_difference_as_percent_of_the_mean_size": 12.4, "mean_absolute_difference_in_changes_between_members_as_percent_of_their_mean_size": 12.9}, "RPBE against r²SCAN": {"on_each_member's_sign": {"agree": 15, "disagree": 0}, "on_each_pair's_order": {"agree": 97, "disagree": 0, "too_close_to_tell": 8}, "mean_difference": 0.15, "mean_absolute_difference_as_percent_of_the_mean_size": 9.9, "mean_absolute_difference_in_changes_between_members_as_percent_of_their_mean_size": 9.4}}}, {"quantity": "change in the ideal work of separation, in eV for each guest, when the boundary is parted into two free faces, with the guest in its lowest form on or just under either face", "methods_and_checks": ["r²SCAN relaxations, from a learned potential's search, with the other methods as single points on those structures, scaled to their own lattices. They're at 0 K, with one guest in a small periodic cell. In our tests on 14 cases in metals, twice the area moved the lowest segregation energy by 0.04 eV on average (6% of the mean size, and at most 0.20 eV), and the change in the work of separation by 0.05 eV on average (5% of the mean size, and at most 0.39 eV). Harder searches on other potentials found a form over 0.05 eV lower, in the bulk or at the boundary, in none of 40 random cases, and on the faces in 1 of 40. This sort passed its lab check, of the sign of a guest's effect on cohesion in metals. Most of those measurements are loose, and the size of the change is unchecked."], "members": [{"member": "Σ3 (112)[1-10] symmetric tilt boundary", "r²SCAN": -1.79, "PBEsol": -1.66, "RPBE": -1.65}, {"member": "Σ3 (110) twist boundary", "r²SCAN": -1.33, "PBEsol": -1.28, "RPBE": -1.24}, {"member": "Σ5 (310)[001] symmetric tilt boundary", "r²SCAN": -1.63, "PBEsol": -1.55, "RPBE": -1.5}, {"member": "Σ13 (510)[001] symmetric tilt boundary", "note": "The host's moves on the faces count from a stored cell, which moves by up to 0.3 Å with no guest.", "r²SCAN": -0.85, "PBEsol": -0.93, "RPBE": -0.85}, {"member": "Σ7 (321)[-111] symmetric tilt boundary", "r²SCAN": -0.99, "PBEsol": -0.88, "RPBE": -0.9}, {"member": "Σ13 (431)[-111] symmetric tilt boundary", "r²SCAN": -1.05, "PBEsol": -0.96, "RPBE": -0.97}, {"member": "Σ11 (332)[1-10] symmetric tilt boundary", "r²SCAN": -1.01, "PBEsol": -1.11, "RPBE": -1.04}, {"member": "Σ3 (111)[1-10] symmetric tilt boundary", "r²SCAN": -0.51, "PBEsol": -0.56, "RPBE": -0.54}, {"member": "Σ11 (113)[1-10] symmetric tilt boundary", "r²SCAN": -0.9, "PBEsol": -0.8, "RPBE": -0.83}, {"member": "Σ9 (114)[1-10] symmetric tilt boundary", "r²SCAN": -1.15, "PBEsol": -1.01, "RPBE": -1.06}, {"member": "Σ19 (116)[1-10] symmetric tilt boundary", "r²SCAN": -0.58, "PBEsol": -0.59, "RPBE": -0.58}, {"member": "Σ17 (530)[001] symmetric tilt boundary", "r²SCAN": -1.67, "PBEsol": -1.65, "RPBE": -1.56}, {"member": "Σ5 (210)[001] symmetric tilt boundary", "note": "A form that counts at the boundary moves three or more of the host's atoms by over 0.6 Å in this narrow cell, so its energy may depend on the coverage. ", "r²SCAN": -0.66, "PBEsol": -0.62, "RPBE": -0.57}, {"member": "Σ9 (221)[1-10] symmetric tilt boundary", "r²SCAN": -0.36, "PBEsol": -0.35, "RPBE": -0.32}, {"member": "Σ5 (001) twist boundary", "r²SCAN": -1.34, "PBEsol": -1.31, "RPBE": -1.25}], "agreement": {"margin": 0.05, "all methods": {"on_each_member's_sign": {"agree": 15, "disagree": 0}, "on_each_pair's_order": {"agree": 92, "disagree": 1, "too_close_to_tell": 12}}, "PBEsol against r²SCAN": {"on_each_member's_sign": {"agree": 15, "disagree": 0}, "on_each_pair's_order": {"agree": 93, "disagree": 1, "too_close_to_tell": 11}, "mean_difference": 0.0373, "mean_absolute_difference_as_percent_of_the_mean_size": 6.6, "mean_absolute_difference_in_changes_between_members_as_percent_of_their_mean_size": 16.9}, "RPBE against r²SCAN": {"on_each_member's_sign": {"agree": 15, "disagree": 0}, "on_each_pair's_order": {"agree": 95, "disagree": 0, "too_close_to_tell": 10}, "mean_difference": 0.064, "mean_absolute_difference_as_percent_of_the_mean_size": 6.8, "mean_absolute_difference_in_changes_between_members_as_percent_of_their_mean_size": 12.1}}}]}